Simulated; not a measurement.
{"property": "segregation of a dopant, solute or vacancy to a planar fault", "host": "Ta", "host_structure": "bcc", "fault": "coherent twin boundary on (1 1 2)", "guest": "interstitial He", "series": ["Interstitials at the coherent twin boundary on (1 1 2) in bcc Ta"], "definition": "A segregation energy is that of the cell with the guest at a site, less that with it at the reference, 7.4 Å from the fault's middle. A negative one means that the fault binds the guest. The crystal is mirrored across the boundary. As the clean fault relaxed, its two sides moved 0.5 Å sideways from the ideal structure's.", "method": "r²SCAN, with plane waves and PAW, in a fixed periodic cell of 156 sites, in which the faults lie 18 Å apart and the guest 9.3 Å from its images. The learned potential PET-MAD, which knows no charge, relaxed 18 starts, in the empty spheres near the fault and far from it. r²SCAN relaxed every atom from 5 starts, among them the potential's lowest forms, keeping each start's symmetry, with each grain's centre held sideways. The plane waves faded out smoothly about a cutoff of 330 eV, with Gaussian smearing of 0.2 eV, and energies are taken to zero width. It was relaxed on 4×4×1 k-points, and its energy is on 7×6×2 (generalised). The DFT code's search for lower electronic states ran on each final structure, on the coarser mesh, and included magnetic ones. PBEsol and RPBE repeated the main sites as single points on r²SCAN's structures, at 300 and 300 eV. The structures were scaled by 0.993 for PBEsol and 1.010 for RPBE, which brings the pure host to that functional's own volume. There is no spin–orbit coupling, and no vibration or temperature. Neighbours are listed out to 3.49 Å, or to 1.22 times the nearest one's distance if that is more.", "known_errors": "These segregation energies haven't been checked against measurements. Wider or longer cells, or denser k-meshes, moved the energies of ten substitutional solutes in nonmagnetic elemental metals by 0.005 eV (5%) on average, and at most by 0.02. Larger cells weren't tried in compounds. A search with three times the starts and no symmetry changed one of 13 cases drawn at random, none of them an interstitial, by over 0.01 eV. That was Ni in TiN, by 0.06, which can leave its site in several directions. A metal's expansion is an estimate, corrected by the finer mesh's stress and a guessed stiffness, and can differ by 0.05 Å from its relaxed structure's.", "doubts": ["This cell is narrow for an interstitial's strain in a bcc metal, and no wider one was tried."], "segregation_energy_on_the_lowest_site_found_in_the_fault's_own_layers_eV": {"r2SCAN": 0.04, "PBEsol": 0.027, "RPBE": 0.006}, "agreement": "A method is within 0.01 of zero, so the sign is unsure. They span 0.034, or 140% of their mean size.", "sites": [{"height_ang": 0.64, "segregation_energy_eV": {"r2SCAN": 0.04, "PBEsol": 0.027, "RPBE": 0.006}, "r2SCAN": {"neighbours_ang": "1 Ta at 1.981, 1 Ta at 1.994, 1 Ta at 2.069, 1 Ta at 2.084, 1 Ta at 3.025, 1 Ta at 3.048, 1 Ta at 3.120, 1 Ta at 3.326, 1 Ta at 3.395", "bader_charge_e": -0.22, "segregation_on_the_coarser_mesh_eV": 0.041}}, {"height_ang": -1.06, "segregation_energy_eV": {"r2SCAN": 0.119}, "r2SCAN": {"neighbours_ang": "1 Ta at 1.965, 1 Ta at 1.994, 1 Ta at 2.073, 1 Ta at 2.157, 1 Ta at 2.762, 1 Ta at 2.962, 1 Ta at 2.974, 1 Ta at 3.036", "bader_charge_e": -0.21, "segregation_on_the_coarser_mesh_eV": 0.116}}, {"height_ang": -1.98, "segregation_energy_eV": {"r2SCAN": 0.063}, "r2SCAN": {"neighbours_ang": "1 Ta at 1.978, 1 Ta at 2.009, 1 Ta at 2.029, 1 Ta at 2.076, 1 Ta at 2.944, 1 Ta at 2.981, 1 Ta at 3.087, 1 Ta at 3.096", "bader_charge_e": -0.22, "segregation_on_the_coarser_mesh_eV": 0.068}}, {"height_ang": -4.76, "segregation_energy_eV": {"r2SCAN": 0.058}, "r2SCAN": {"neighbours_ang": "1 Ta at 2.003, 2 Ta at 2.013, 1 Ta at 2.020, 2 Ta at 3.008, 1 Ta at 3.019, 1 Ta at 3.027", "bader_charge_e": -0.22, "segregation_on_the_coarser_mesh_eV": 0.061}}, {"height_ang": -7.44, "role": "the reference", "stands_at_eV": 0.0, "r2SCAN": {"neighbours_ang": "3 Ta at 2.015, 1 Ta at 2.019, 1 Ta at 3.011, 1 Ta at 3.016, 2 Ta at 3.024", "bader_charge_e": -0.22}}], "relaxation_volume_at_the_reference_from_the_cell's_pressure_r2SCAN_ang3": 5.8, "clean_fault_r2SCAN": {"energy_mJ_per_m2": 255, "expansion_along_the_normal_ang": 0.04, "volume_for_each_site_ang3": 18.09}, "perfect_crystal_r2SCAN": {"space_group": "Im-3m (229)", "unstrained_cell_to_which_the_indices_refer": {"a_ang": 3.305, "b_ang": 3.305, "c_ang": 3.305, "alpha": 90.0, "beta": 90.0, "gamma": 90.0}, "bulk_modulus_at_fixed_shape_and_sites_GPa": 200}, "structures_r2SCAN": {"about": "The atoms are those nearest the guest, in Å from it, with z along the fault's normal.", "cell_ang": [[0.0, -9.348, 0.0], [8.587, 4.674, 0.0], [0.0, 0.0, 35.15]], "at_a_height_of_0.64_ang": ["He 0.000 0.000 0.000", "Ta 0.033 -1.291 -1.502", "Ta -1.539 1.267 0.055", "Ta 1.651 1.246 0.038", "Ta -0.548 -1.285 1.547", "Ta 2.356 -1.204 1.466", "Ta 0.463 1.146 2.786", "Ta 0.935 1.150 -2.745", "Ta -2.808 -1.185 -1.332", "Ta 2.902 -1.178 -1.312", "Ta -1.927 1.138 -2.739", "Ta 0.060 3.465 -1.315", "Ta -1.354 -3.522 0.028", "Ta -0.515 3.476 1.447", "Ta 1.478 -3.533 0.036", "Ta -2.414 1.141 2.767", "Ta -3.368 -1.179 1.444", "Ta -0.992 -1.218 -4.086", "Ta 3.311 1.137 2.765", "Ta 2.364 3.497 1.461", "Ta 1.415 -1.202 4.123", "Ta 0.437 -3.551 2.778", "Ta -1.449 -1.212 4.144", "Ta 0.930 -3.571 -2.747", "Ta 1.883 -1.203 -4.035", "Ta 2.938 3.491 -1.316", "Ta 3.787 1.145 -2.722", "Ta -1.932 -3.531 -2.739", "Ta -2.415 -3.529 2.771"], "at_the_reference": ["He 0.000 0.000 0.000", "Ta 0.498 1.263 1.486", "Ta -0.506 1.262 -1.486", "Ta 1.563 -1.274 -0.012", "Ta -1.565 -1.275 0.013", "Ta 2.408 1.169 -1.379", "Ta -2.414 1.169 1.380", "Ta -0.504 -1.175 2.740", "Ta 0.496 -1.179 -2.741", "Ta 3.323 1.159 1.357", "Ta -3.325 1.158 -1.355", "Ta 1.432 3.501 0.004", "Ta -1.434 3.502 0.000", "Ta 2.368 -1.173 2.716", "Ta -0.477 -3.507 -1.356", "Ta 0.472 -3.508 1.358", "Ta -2.380 -1.171 -2.711", "Ta 3.348 -1.167 -2.717", "Ta 1.439 1.170 -4.073", "Ta -3.361 -1.171 2.719", "Ta -2.413 -3.526 1.367", "Ta 0.476 3.528 -2.730", "Ta 1.407 1.178 4.095", "Ta -0.490 3.526 2.734", "Ta -1.463 1.171 4.080", "Ta -1.431 1.178 -4.093", "Ta -3.339 -3.505 -1.349", "Ta 2.370 3.506 2.722"]}, "run_times": ["r²SCAN relaxation of the perfect crystal, in the DFT code (1 atoms): 18 s on 8 vCPUs (AMD EPYC).", "a search of a boundary's structures on the learned potential PET-MAD (26 atoms): 58 s on 16 vCPUs (AMD EPYC).", "r²SCAN relaxation of a fault, with single points of it and of the perfect crystal, in the DFT code, in which at least one calculation stopped for want of memory (26 atoms): 2,275 s on 16 vCPUs (AMD EPYC).", "a search of a guest's sites and forms on the learned potential PET-MAD (156 atoms): 37 s on 16 vCPUs (Intel Xeon).", "r²SCAN runs of the wide cell without a guest, in the DFT code, 2 runs (156 atoms): 715 to 1,662 s each on 16 vCPUs (AMD EPYC, Intel Xeon).", "r²SCAN relaxation and single point of a guest at one site, in the DFT code, 5 runs (157 atoms): 169 to 208 s each on one H100.", "PBEsol search for the perfect crystal's volume, in the DFT code (1 atoms): 7 s on 8 vCPUs (AMD EPYC).", "PBEsol single points on r²SCAN's structures, in the DFT code, 2 runs (157 atoms): 63 to 67 s each on one H100.", "RPBE search for the perfect crystal's volume, in the DFT code (1 atoms): 6 s on 8 vCPUs (AMD EPYC).", "RPBE single points on r²SCAN's structures, in the DFT code, 2 runs (157 atoms): 71 to 82 s each on one H100."]}